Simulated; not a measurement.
{"film": "amorphous In–Hf–Zn oxide (In:Hf:Zn = 3:1:2)", "defect": "an oxygen vacancy", "series": "Oxygen vacancies in amorphous In–Hf–Zn oxide (In:Hf:Zn = 3:1:2), from site to site", "method": "Plane-wave PAW DFT in our DFT code, at the one k-point (¼, ¼, ¼) and at the film's own fixed lattice. r²SCAN found the structures, with the middle of a smooth cutoff at 330 eV in the searches and then at 540 eV. HSE06, DD-PBE0 and HISS are single points at those structures, at 510 eV. DD-PBE0 has 1/ε∞ = 0.251 of exact exchange, by the film's calculated ε∞, and HISS is a double range-separated hybrid. An even number of electrons was relaxed without spin, and then tested for a lower magnetic state in r²SCAN, but in the hybrids only at saddles with a narrow gap. \"HSE06, relaxed\" is no single point, but has each structure converged again in HSE06. At each charge DFT relaxed starting structures about the site, and for a full shell that stayed there a learned potential proposed more. The lowest form at the site was taken, which needn't be the lowest in the cell. Where hops were searched, it then settled, step by step, into any lower minimum that it reaches with its electrons kept, either over less than 0.2 eV or, if that minimum is no hop away, by a way no higher than its lowest hop. Values are for the settled form unless they say otherwise. A vacancy lies at that O site of the perfect film which is left over when all O are matched to those by the least movement, so it can move while trapped electrons stay on some of the same metals. An ionised one often settles at another site, and its main level then includes that move. Annealing, which wasn't done, would let an ionised one find lower sites and the glass close up further about it, and so raise its levels. Where no other start held two electrons, some moved metals or an O by 1 to 3 Å to make room for them, and how fast such a form arises is unknown. A hop moves an O or H by over 1.5 Å to another site, or changes what an H is bonded to. It keeps any trapped electrons at every minimum and saddle on its way, and in r²SCAN has a barrier back of at least 0.15 eV. Its barrier is r²SCAN's highest saddle over the start, with no zero-point energy or correction for images. Where it has several, those within 0.1 eV of that one were tested too, and some lower ones, as where its prefactor is large. Its rate adds the waiting time over any of them that lengthens the wait by a quarter or more in some method. An untested one may still be the slowest. A rate is along that one way, and counts no time in any minimum but the start. A hop's end may fall further. A single hop may be undone, so these aren't the activation energies of diffusion. Climbing-image nudged elastic bands (NEBs) ran towards the likeliest neighbouring minima. A saddle was sought at each hump, and any that converged was relaxed down both sides, until saddles, or NEBs with no hump, joined the two ends, or a few rounds had run. The lowest hops found are given, with each sort of end in turn. Rates are from harmonic transition-state theory with quantum modes and no thermal expansion, times Skodje and Truhlar's tunnelling factor for a parabolic barrier. A prefactor is one saddle's rate divided by exp(−barrier/kT), so it includes the zero-point energy, which the barrier leaves out. Every method's rate has r²SCAN's prefactor, in which any other mode within 15 cm⁻¹ of zero counts as 15. The modes are the whole cell's, at the lower cutoff. Structures and charges are r²SCAN's. A metal counts as bonded to O and to H within 2.65 and 2.45 Å for In, 2.75 and 2.45 Å for Hf and 2.5 and 2.25 Å for Zn. A bond to O is broken or made if it passes that by 0.15 Å on both sides. Coordinates are in Å from the O, the vacant site, the H or the middle of two H.", "film's_making": "The film is modelled by 6 cubic and periodic cells of 145 atoms, with no surface and no hydrogen of their own. They're fully oxidised (In at +3, Hf at +4, Zn at +2), so no cation dopes them, and they have no carriers. A learned potential cooled each from a melt, at 30 K/ps from 1,900 to 700 K, at no pressure. Its cations began mixed at random, and cells so small can't show whether they would separate. 1 more of this film's cells was dropped for beginning to crystallise. r²SCAN relaxed the cells to zero pressure, though a cube keeps a shear stress, mostly of 1 to 2 GPa, and aged them: it put a vacancy (neutral, and +2) or a proton at each O, or a hydride beside each metal atom, relaxed, undid that and relaxed again, and kept forms that were over 0.04 eV lower with no O–O or metal–metal bond. A wider search can still find lower ones. A sputtered or ALD film isn't made so, and its structure may differ.", "known_errors": "A random sample of defects was repeated, across some tens of amorphous oxides of In or Sn with various other cations. At the same structures, 55 r²SCAN barriers differed in VASP by 0.04 eV (root mean square; 5% of their mean). Against the RPA at the same structures, 227 barriers differed by 14% of their mean in r²SCAN, 8% in HSE06, 7% in DD-PBE0 and 18% in HISS (root mean squares). On average r²SCAN's were 7% lower, and HISS's 7% higher. The following tests are of the same methods in amorphous In–Ga–Zn oxides, and not in this film. At 34 sites r²SCAN's search was repeated with twice the effort and another seed. Of their 50 lowest barriers, 37 stayed within 0.05 eV. The rest moved by a median of 24%, and three several-fold, mostly as the defect began in another form. At the full cutoff and with opposite finite differences, 12 hops' r²SCAN prefactors moved by 0.08 of a decade (root mean square; 20%), but the harmonic approximation itself wasn't tested. Converged again in cells eight times as large, in r²SCAN at the lower cutoff, 61 barriers moved by 0.10 eV (root mean square; 12% of their mean), and most where the defect rearranges the film widely. Nine more had saddles whose filled level lay over r²SCAN's conduction edge or within 0.3 eV of it, and at least four of those ionised. Even with their electrons kept at the defect, the nine fell by 25% on average (17% in HSE06 at those structures), and two by over 75%. ", "lab_check": "Nothing that this method gives for defects in this film has been checked against measurements. Against six measured amorphous oxides with Sn or Mg, HSE06's gaps were on average 31% too narrow, and HISS's and DD-PBE0's 12 and 15% off (root mean squares). What follows is of the same method in oxides of In, Ga and Zn alone. We found no measured barrier or rate that is known to be this defect's, so these values are unchecked. Models of films' anneals and transistors' drift that were built on like calculations have missed their tests against measurements.", "cell": {"atoms": "In30 Hf10 Zn20 O85", "side_Å": 12.27, "film's_density_g/cm³": 7.16}, "site": "cell 4, site 86 (In3Zn), an O that was chosen at random, apart from its cell's others, but its defect then led to a lower form of the cell, in which it needn't be a typical one", "charges": [{"charge": "+2", "start": {"vacant_O_site_in_the_perfect_film,_which_isn't_the_chosen_one": {"its_metals_(and_how_many_O_each_has)": "Zn at 1.97 Å (4 O), In at 2.06 Å (5 O), In at 2.08 Å (5 O)", "Bader_charge_e": -1.29, "electron's_potential_energy_over_the_mean_at_O_eV": 0.47}}, "search": "20 relaxations at neighbouring places, 40 NEBs and 39 saddles", "hops": [{"hop": "the vacancy moves", "saddles_on_the_way": 3, "film's_change": {"furthest_move": "O by 3.07 Å", "move_over_0.5_Å": "5 O and 3 Zn", "bonds_broken": "6 In–O and 4 Zn–O", "bonds_made": "4 In–O and 3 Zn–O"}, "saddle": {"its_unstable_mode_moves_most": "O", "moving_O's_metals": "In at 2.13 Å (5 O), In at 2.15 Å (5 O), In at 2.38 Å (6 O)", "atoms_within_3.5_Å_of_the_moving_O_xyz": "O 0.00 0.00 0.00; In 1.42 1.56 0.30; In 0.61 -1.66 -1.22; In -0.97 0.54 2.10; O -0.71 2.32 0.63; In -1.96 1.73 -0.95; O 1.88 -0.22 -2.05; O -1.18 -1.60 2.05; O 1.02 -0.15 2.86; O -1.33 -2.62 -0.99; In 1.03 -2.05 2.11; O 1.47 -2.84 0.23; Zn -2.55 -1.45 -1.75", "imaginary_wavenumber_cm⁻¹": 93}, "end": {"metals_about_the_emptied_site": "In2Zn2"}, "end_over_the_start_eV": {"r²SCAN": 0.2, "HSE06": 0.29, "DD-PBE0": 0.3, "HISS": 0.33, "HSE06, relaxed": 0.31}, "barrier_eV": {"r²SCAN": 0.79, "HSE06": 0.87, "DD-PBE0": 0.87, "HISS": 0.92, "HSE06, relaxed": 0.87}, "barrier's_range_across_methods": {"eV": 0.13, "percent_of_their_mean": 15}, "zero-point_change_eV": -0.01, "rates": {"100 °C": {"prefactor_THz": 71.0, "log10_of_the_rate_per_second": {"r²SCAN": 3.2, "HSE06": 2.2, "DD-PBE0": 2.1, "HISS": 1.4, "HSE06, relaxed": 2.1}, "range_in_decades": 1.8}, "250 °C": {"prefactor_THz": 77.0, "log10_of_the_rate_per_second": {"r²SCAN": 6.3, "HSE06": 5.5, "DD-PBE0": 5.5, "HISS": 5.0, "HSE06, relaxed": 5.5}, "range_in_decades": 1.3}, "400 °C": {"prefactor_THz": 79.0, "log10_of_the_rate_per_second": {"r²SCAN": 8.0, "HSE06": 7.4, "DD-PBE0": 7.4, "HISS": 7.0, "HSE06, relaxed": 7.4}, "range_in_decades": 1.0}}}, {"hop": "the vacancy moves", "saddles_on_the_way": 1, "film's_change": {"furthest_move": "O by 3.09 Å", "move_over_0.5_Å": "1 O", "bonds_broken": "3 In–O and 1 Zn–O", "bonds_made": "2 In–O and 2 Zn–O"}, "saddle": {"its_unstable_mode_moves_most": "O", "moving_O's_metals": "In at 2.18 Å (5 O), In at 2.39 Å (5 O), In at 2.42 Å (5 O)", "atoms_within_3.5_Å_of_the_moving_O_xyz": "O 0.00 0.00 0.00; In 0.18 1.18 1.82; In 1.57 -1.20 -1.34; In -0.83 1.96 -1.15; O -0.22 -2.30 -1.30; Zn -1.62 -1.12 -1.82; O 0.61 2.69 0.27; In -0.78 -2.52 0.86; O 2.34 0.71 1.73; O -2.41 0.67 -1.71; O -2.68 -1.92 0.17; O 2.85 0.31 -1.97", "imaginary_wavenumber_cm⁻¹": 101}, "end": {"metals_about_the_emptied_site": "In3Zn"}, "end_over_the_start_eV": {"r²SCAN": 0.41, "HSE06": 0.42, "DD-PBE0": 0.42, "HISS": 0.48, "HSE06, relaxed": 0.43}, "barrier_eV": {"r²SCAN": 0.83, "HSE06": 0.97, "DD-PBE0": 0.98, "HISS": 1.21, "HSE06, relaxed": 0.98}, "barrier's_range_across_methods": {"eV": 0.38, "percent_of_their_mean": 38}, "zero-point_change_eV": -0.06, "rates": {"100 °C": {"prefactor_THz": 66.0, "log10_of_the_rate_per_second": {"r²SCAN": 2.6, "HSE06": 0.7, "DD-PBE0": 0.6, "HISS": -2.5, "HSE06, relaxed": 0.6}, "range_in_decades": 5.1}, "250 °C": {"prefactor_THz": 53.0, "log10_of_the_rate_per_second": {"r²SCAN": 5.7, "HSE06": 4.4, "DD-PBE0": 4.3, "HISS": 2.1, "HSE06, relaxed": 4.3}, "range_in_decades": 3.6}, "400 °C": {"prefactor_THz": 49.0, "log10_of_the_rate_per_second": {"r²SCAN": 7.5, "HSE06": 6.4, "DD-PBE0": 6.4, "HISS": 4.6, "HSE06, relaxed": 6.4}, "range_in_decades": 2.8}}}, {"hop": "the vacancy moves", "saddles_on_the_way": 4, "at_the_highest": "a rearrangement on the way", "film's_change": {"furthest_move": "O by 3.25 Å", "move_over_0.5_Å": "5 O", "bonds_broken": "7 In–O, 1 Hf–O and 2 Zn–O", "bonds_made": "6 In–O and 2 Zn–O"}, "saddle": {"its_unstable_mode_moves_most": "O", "moving_O's_metals": "In at 2.13 Å (6 O), In at 2.18 Å (5 O), In at 2.34 Å (6 O), Zn at 2.42 Å (5 O), In at 2.57 Å (6 O)", "atoms_within_3.5_Å_of_the_moving_O_xyz": "O 0.00 0.00 0.00; In -1.01 -0.44 -1.82; In 1.84 1.09 -0.42; In -1.69 -0.85 1.37; Zn -0.67 2.19 0.80; In 1.68 -1.63 1.06; O -2.17 1.15 1.32; O 2.52 -0.93 -0.82; O 1.75 0.26 2.21; O -2.76 -0.71 -0.65; O 0.55 2.60 -1.23; O 0.06 -1.82 2.35; O -0.77 -2.83 -1.36; O 0.57 -1.13 -3.05", "imaginary_wavenumber_cm⁻¹": 72}, "end": {"metals_about_the_emptied_site": "In4Hf"}, "end_over_the_start_eV": {"r²SCAN": -0.32, "HSE06": -0.31, "DD-PBE0": -0.31, "HISS": -0.28, "HSE06, relaxed": -0.3}, "barrier_eV": {"r²SCAN": 0.89, "HSE06": 0.94, "DD-PBE0": 0.95, "HISS": 0.99, "HSE06, relaxed": 0.96}, "barrier's_range_across_methods": {"eV": 0.09, "percent_of_their_mean": 10}, "zero-point_change_eV": -0.01, "other_saddles_that_slow_it": [{"over_r²SCAN's_highest_eV": {"r²SCAN": -0.09, "HSE06": -0.09, "DD-PBE0": -0.09, "HISS": -0.11}, "imaginary_wavenumber_cm⁻¹": 46, "zero-point_change_eV": -0.01, "prefactor_THz": {"100 °C": 24.0, "250 °C": 25.0, "400 °C": 25.0}}], "rates": {"100 °C": {"prefactor_THz": 29.0, "log10_of_the_rate_per_second": {"r²SCAN": 1.4, "HSE06": 0.7, "DD-PBE0": 0.7, "HISS": 0.1, "HSE06, relaxed": 0.5}, "range_in_decades": 1.2}, "250 °C": {"prefactor_THz": 30.0, "log10_of_the_rate_per_second": {"r²SCAN": 4.8, "HSE06": 4.3, "DD-PBE0": 4.3, "HISS": 3.9, "HSE06, relaxed": 4.2}, "range_in_decades": 0.9}, "400 °C": {"prefactor_THz": 30.0, "log10_of_the_rate_per_second": {"r²SCAN": 6.7, "HSE06": 6.3, "DD-PBE0": 6.3, "HISS": 6.0, "HSE06, relaxed": 6.2}, "range_in_decades": 0.7}}, "notes": ["Its rates count the other saddle given too, while the barrier and the prefactor beside them are those of r²SCAN's highest alone. A height over it is from single points at both saddles, as the search left them, with spin tested only at a narrow gap. Relaxed HSE06 takes HSE06's."]}]}, {"charge": "0", "start": {"vacant_O_site_in_the_perfect_film": {"its_metals_(and_how_many_O_each_has)": "Zn at 2.01 Å (4 O), In at 2.10 Å (5 O), In at 2.16 Å (5 O), In at 2.34 Å (6 O)", "Bader_charge_e": -1.3, "electron's_potential_energy_over_the_mean_at_O_eV": -0.15}, "trapped_electrons": {"of_the_highest_filled_level": "In with 3 O has 20% (and gains 0.86 e), In with 4 O has 10% (and gains 0.32 e)", "closest_of_those_metals": "In–In at 2.99 Å, against 4.07 in the perfect film"}}, "search": "13 relaxations at neighbouring places, 36 NEBs and 34 saddles", "hops": [{"hop": "the O about it rearrange, while its electrons stay on the same metal", "saddles_on_the_way": 2, "film's_change": {"furthest_move": "O by 2.74 Å", "move_over_0.5_Å": "2 O and 1 In", "bonds_broken": "1 Hf–O and 1 Zn–O", "bonds_made": "3 In–O and 2 Zn–O"}, "saddle": {"its_unstable_mode_moves_most": "O", "moving_O's_metals": "In at 2.04 Å (3 O), In at 2.10 Å (6 O)", "atoms_within_3.5_Å_of_the_moving_O_xyz": "O 0.00 0.00 0.00; In 0.27 0.57 1.94; In 1.14 0.46 -1.70; Zn -1.70 0.81 -1.76; Zn 2.01 -1.66 0.64; O -0.59 -0.66 -2.62; Zn -0.03 -2.28 -1.62; O 1.82 -1.66 -1.33; O -0.32 2.18 -1.79; O -0.62 -2.87 0.11; O -1.19 2.19 1.80; O -3.07 1.10 -0.43; In -0.29 3.30 0.09; In 2.84 1.41 1.25; O 2.85 1.60 -1.06", "imaginary_wavenumber_cm⁻¹": 125}, "end": {"trapped_electrons": {"of_the_highest_filled_level": "In with 3 O has 30% (and gains 0.94 e), Hf with 5 O has 7% (and gains 0.11 e)", "closest_of_those_metals": "In–Hf at 3.00 Å, against 3.31 in the perfect film"}, "metals_about_the_emptied_site": "InHfZn"}, "end_over_the_start_eV": {"r²SCAN": -0.22, "HSE06": -0.18, "DD-PBE0": -0.17, "HISS": -0.06}, "barrier_eV": {"r²SCAN": 0.97, "HSE06": 0.94, "DD-PBE0": 0.96, "HISS": 0.96, "HSE06, relaxed": 0.94}, "barrier's_range_across_methods": {"eV": 0.04, "percent_of_their_mean": 4}, "zero-point_change_eV": 0.02, "rates": {"100 °C": {"prefactor_THz": 12.0, "log10_of_the_rate_per_second": {"r²SCAN": -0.1, "HSE06": 0.3, "DD-PBE0": 0.2, "HISS": 0.0, "HSE06, relaxed": 0.4}, "range_in_decades": 0.5}, "250 °C": {"prefactor_THz": 14.0, "log10_of_the_rate_per_second": {"r²SCAN": 3.8, "HSE06": 4.0, "DD-PBE0": 3.9, "HISS": 3.9, "HSE06, relaxed": 4.1}, "range_in_decades": 0.4}, "400 °C": {"prefactor_THz": 15.0, "log10_of_the_rate_per_second": {"r²SCAN": 5.9, "HSE06": 6.1, "DD-PBE0": 6.0, "HISS": 6.0, "HSE06, relaxed": 6.2}, "range_in_decades": 0.3}}, "notes": ["At the end, relaxing in HSE06 led to another structure, with a move of 0.6 Å, so that has no value."]}]}], "note_on_the_runs": "A run of rough relaxations has up to four, with the time of all and the steps of the longest.", "run_times": ["rough r²SCAN relaxations of a search, in our DFT code, 17 runs (144 atoms): 44 to 2,357 s each on 4 vCPUs (AMD EPYC, Intel Xeon).", "rough r²SCAN bands, with their saddles and descents, in our DFT code, 113 runs (144 atoms): 122 to 3,241 s each on 4 vCPUs (AMD EPYC, Intel Xeon).", "r²SCAN saddle search and single point, in our DFT code, 5 runs (144 atoms): 235 to 1,058 s each on 8 vCPUs (AMD EPYC, Intel Xeon).", "single points in HSE06, DD-PBE0, HISS, with the search for lower states, in our DFT code, 8 runs (144 atoms): 40 to 79 s each on one H100.", "HSE06 saddle search and single point, in our DFT code, 4 runs (144 atoms): 29 to 47 s each on one H100.", "r²SCAN relaxation and single point, in our DFT code, 4 runs (144 atoms): 211 to 280 s each on 8 vCPUs (AMD EPYC, Intel Xeon).", "HSE06 relaxation and single point, in our DFT code, 4 runs (144 atoms): 22 to 27 s each on one H100.", "the whole cell's rough r²SCAN force constants, by finite differences, in our DFT code, 9 runs (144 atoms): 136 to 163 s each on one H100.", "single points in r²SCAN, HSE06, DD-PBE0, HISS, with the search for lower states, in our DFT code, 5 runs (144 atoms): 44 to 55 s each on one H100."]}